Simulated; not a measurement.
{"material": "P4/nmm WO₃(001) on P4/nmm CaHBr(001)", "family": "junctions of semiconductors and insulators", "design": {"substrate": "CaHBr", "film": "WO3", "fit": 1}, "method": "One abrupt interface between two stoichiometric slabs in vacuum, at 0 K, with the film strained to the substrate. The bulk runs that line the slabs up are on that build too, but HSE06's edges are from an earlier one, and keep the places that they have there against the middle of r²SCAN+rVV10's gap. Indices are on the axes of each space group's standard setting. Each crystal was relaxed beforehand in r²SCAN+rVV10 in VASP. The learned potential PET-MAD ranked its faces and endings, and with D3 chose the arrangement, and but for magnetic metals and some other magnets set the film's thinning and inner displacements and each slab's far face, which DFT at first holds as they are. On earlier builds of our DFT code (PAW, 480 eV, dipole correction), r²SCAN+rVV10 first relaxed up to 6 Å on each side of the interface, and the same atoms of each slab alone, for up to three pairs of endings. The reported pair is the one that then had the highest work of separation less the cost of its two cuts, which is the potential's less what the bare slabs gain in DFT. Our DFT code's own optimiser moved every atom of the film, in the joined cell and alone, and the substrate's outer layers in the joined cell. The bare substrate stayed as it was. Band edges are those of the unstrained bulk crystals in HSE06, plus any spin–orbit shift, lined up by the atoms' potentials in each slab's middle, and followed to the interface along any field there. The spin–orbit shifts of CaHBr and WO₃ are from r²SCAN in VASP.", "check_against_measurements": {"summary": "The valence offsets were compared with published measurements on 103 pairs, whatever face was measured, and the conduction offsets on 40, many of them derived from measured gaps. They were 0.91 and 0.93 eV off (root mean square). Half of the valence offsets were within 0.38 eV, but 19 missed by over 1 eV, and the worst by 3.9 eV. Sorted afterwards, those with a face that is said to be made neutral by a partly filled plane, or with a warning of a field, did no better than predicting no change, and those with a gap of over 6 eV were about 1.2 eV off. The work and the dipole are unchecked. About a fifth of the library was added after this comparison: most of its magnets, ordered alloys and semimetals, every crystal of over 24 atoms, and those with Pr, Nd or a noble gas.", "properties": {"valence offset": {"bar": "missed, with a mean error in a change of 0.92 eV, against a bar of 0.35 and 1.76 for predicting no change", "least_change_taken_as_resolved": "0.95 eV"}, "conduction offset": {"bar": "missed, with a mean error in a change of 0.70 eV, against a bar of 0.35 and 1.42 for predicting no change", "least_change_taken_as_resolved": "0.95 eV"}}}, "warnings": ["Nothing tests how far the two crystals would react in time, or whether this interface could be grown. Other faces, endings or oxygen contents can give very different values."], "caution": "Some of these results are doubtful; see the notes after them.", "substrate": {"formula": "CaHBr", "space_group": "P4/nmm", "lattice_lengths_A": [3.84, 3.84, 7.88], "face": "(001)", "cells_in_the_ending": 1, "outer_planes_before_relaxing": "Br, Ca at 1.3 Å, H₂ at 2.6 Å", "on_the_relaxed_bare_face": "each element's outermost atom lies at a depth of 0.0 Å for Br, 1.4 Å for Ca and 2.6 Å for H", "hse06_gap_eV": 5.15, "r2scan_rvv10_gap_without_spin_orbit_coupling_eV": 4.44, "spin_orbit_coupling_included": true, "bare_ionisation_energy_eV": 7.43, "bare_electron_affinity_eV": 2.28}, "film": {"formula": "WO3", "space_group": "P4/nmm", "lattice_lengths_A": [5.302, 5.302, 3.92], "face": "(001)", "cells_in_the_ending": 1, "outer_planes_before_relaxing": "O, WO₄ at 2.0 Å, W at 2.3 Å (the cut goes through a plane of O₂, and leaves it partly filled, with O)", "on_the_relaxed_bare_face": "each element's outermost atom lies at a depth of 0.0 Å for O and 1.7 Å for W", "note": "The lattice lengths are the unstrained crystal's, and the bare levels the strained film's.", "hse06_gap_eV": 1.66, "r2scan_rvv10_gap_without_spin_orbit_coupling_eV": 0.94, "spin_orbit_coupling_included": true, "bare_ionisation_energy_eV": 8.6, "bare_electron_affinity_eV": null}, "fit": "1 cell of WO₃(001) on 2 of CaHBr(001), with [010] along [110], in 29.5 Å² and 84 atoms; the film is strained by +2.4% and +2.4% in the plane, and started at −4.8% along its normal", "values": {"valence_offset_eV": -1.73, "conduction_offset_eV": null, "work_of_separation_J_per_m2": 0.35, "shortest_distance_across_A": 2.6, "interface_dipole_eV": -0.56, "alignment": null}, "standard_errors": {"valence_offset_eV": 0.2, "conduction_offset_eV": null, "interface_dipole_eV": 0.2}, "definitions": {"valence_offset_eV": "The film's valence edge less the substrate's.", "conduction_offset_eV": "The film's conduction edge less the substrate's.", "work_of_separation_J_per_m2": "The energy to part the interface into two relaxed slabs, with the film still strained.", "shortest_distance_across_A": "The shortest distance between an atom of the substrate and one of the film.", "interface_dipole_eV": "How far joining raises the film's levels against the substrate's, from where a common vacuum level puts them.", "standard_errors": "Rough allowances for a field in a slab, charge in r²SCAN's bands or a semimetal's gap on the k-mesh. They aren't statistical, and leave out the method's own error."}, "search": ["the learned potential PET-MAD, with D3's dispersion, relaxed 32 placings, and has a work of separation of 0.66 J/m² for this one", "CaHBr ends, before relaxing and in one cell of its face, in Br, Ca at 1.3 Å, H₂ at 2.6 Å", "WO₃ ends, before relaxing and in one cell of its face, in O, WO₄ at 2.0 Å, W at 2.3 Å (the cut goes through a plane of O₂, and leaves it partly filled, with O)"], "other_endings": [], "bonding": "shortest distance across 2.60 Å (O–Ca, the film's atom first); contacts within 1.17 times their covalent radii and 0.7 Å of both atoms' shortest: O–Ca 3.4 per nm² at 2.60 Å", "structure": {"cell_A": [[3.84, 3.84, 0.0], [-3.84, 3.84, 0.0], [0.0, 0.0, 60.48]], "symbols": "Br Ca H H Ca Br Br Ca H H Ca Br Br Ca H H Ca Br Br Ca H H Ca Br Br Ca H H Ca Br Br Ca H H Ca Br O W O O O O W O O W O O O O W O O W O O O O W O O W O O O O W O O W O O O O W O O W O O O O W O", "substrate_atoms": 36, "positions_from_the_learned_potential_A": [[-1.92, 3.84, 7.84], [-0.0, 1.92, 9.2], [-0.0, 0.0, 10.49], [1.91, 1.92, 10.48], [-1.93, 3.84, 11.78], [0.0, 1.92, 13.08], [-1.92, 3.84, 15.75], [0.0, 1.92, 17.06], [0.0, 0.0, 18.36], [1.92, 1.92, 18.36], [-1.92, 3.84, 19.65], [0.0, 1.92, 20.96], [-1.92, 3.84, 23.63], [-0.0, 1.92, 25.0], [3.84, 3.84, 26.22], [1.92, 1.92, 26.22], [-1.92, 3.84, 27.45], [0.01, 1.93, 28.73], [1.92, 3.84, 7.84], [-0.0, 5.76, 9.2], [-0.0, 3.84, 10.49], [1.91, 5.76, 10.48], [1.91, 3.84, 11.78], [-0.0, 5.76, 13.08], [1.92, 3.84, 15.75], [-0.0, 5.76, 17.06], [0.0, 3.84, 18.36], [-1.92, 1.92, 18.36], [1.92, 3.84, 19.65], [-0.0, 5.76, 20.96], [1.92, 3.84, 23.63], [-0.0, 5.76, 25.0], [-0.0, 3.84, 26.22], [1.92, 5.76, 26.22], [1.92, 3.85, 27.7], [-0.01, 5.76, 28.74], [-1.78, 3.87, 52.64], [-2.02, 4.07, 50.96], [-0.05, 0.12, 51.01], [-1.91, 1.98, 50.86], [0.07, 3.96, 50.82], [1.92, 2.1, 50.96], [1.86, 4.04, 50.68], [-1.93, 3.94, 48.86], [2.05, 3.91, 48.92], [-2.11, 3.93, 46.9], [-0.03, 0.09, 46.98], [-1.98, 2.0, 47.0], [-0.04, 3.91, 47.0], [1.89, 2.0, 47.01], [1.74, 3.92, 47.09], [-1.92, 3.92, 45.12], [1.96, 3.93, 45.15], [-2.11, 3.93, 43.17], [-0.03, 0.09, 43.25], [-1.98, 2.0, 43.27], [-0.04, 3.91, 43.26], [1.89, 2.0, 43.27], [1.74, 3.92, 43.36], [-1.92, 3.92, 41.38], [1.96, 3.93, 41.42], [-2.11, 3.93, 39.44], [-0.03, 0.09, 39.52], [-1.98, 2.0, 39.54], [-0.04, 3.91, 39.53], [1.89, 2.0, 39.54], [1.74, 3.92, 39.63], [-1.92, 3.92, 37.65], [1.96, 3.93, 37.68], [-2.11, 3.93, 35.7], [-0.03, 0.09, 35.79], [-1.98, 2.0, 35.81], [-0.04, 3.91, 35.8], [1.89, 2.0, 35.81], [1.74, 3.93, 35.83], [-1.86, 3.9, 33.85], [1.93, 3.95, 33.84], [-1.77, 4.03, 32.09], [-3.72, 3.95, 31.84], [-1.85, 2.09, 31.8], [0.01, 3.95, 31.86], [-1.86, 5.81, 31.89], [2.1, 4.07, 31.85], [1.94, 3.88, 30.11]], "relaxed_positions_A": [[-1.92, 3.84, 7.84], [-0.0, 1.92, 9.2], [-0.0, 0.0, 10.49], [1.91, 1.92, 10.48], [-1.93, 3.84, 11.78], [-0.0, 1.92, 13.08], [-1.92, 3.84, 15.75], [-0.0, 1.92, 17.06], [0.0, 0.0, 18.36], [1.92, 1.92, 18.36], [-1.92, 3.84, 19.65], [-0.0, 1.92, 20.96], [-1.92, 3.84, 23.63], [0.01, 1.92, 24.94], [3.84, 3.84, 26.22], [1.93, 1.93, 26.22], [-1.91, 3.84, 27.43], [0.02, 1.93, 28.81], [1.92, 3.84, 7.84], [-0.0, 5.76, 9.2], [-0.0, 3.84, 10.49], [1.91, 5.76, 10.48], [1.91, 3.84, 11.78], [0.0, 5.76, 13.08], [1.92, 3.84, 15.75], [0.0, 5.76, 17.06], [0.0, 3.84, 18.36], [-1.92, 1.92, 18.36], [1.92, 3.84, 19.65], [0.0, 5.76, 20.96], [1.92, 3.84, 23.63], [0.01, 5.76, 24.93], [0.02, 3.84, 26.22], [1.93, 5.75, 26.22], [1.93, 3.84, 27.59], [0.01, 5.75, 28.81], [-1.78, 3.9, 53.36], [-1.9, 3.99, 51.68], [0.09, 0.03, 51.49], [-1.77, 1.91, 51.48], [0.18, 3.87, 51.45], [2.06, 2.0, 51.46], [1.96, 3.98, 51.11], [-1.79, 3.84, 49.46], [2.01, 3.97, 49.38], [-1.96, 4.06, 47.72], [0.09, 0.07, 47.55], [-1.82, 1.99, 47.41], [0.1, 3.92, 47.46], [2.01, 2.01, 47.6], [1.88, 4.05, 47.28], [-1.84, 3.97, 45.62], [2.04, 3.82, 45.54], [-1.98, 3.73, 43.86], [0.08, 0.03, 43.68], [-1.85, 1.94, 43.77], [0.08, 3.86, 43.67], [2.01, 1.95, 43.58], [1.86, 3.73, 43.48], [-1.81, 3.83, 41.81], [2.0, 3.97, 41.72], [-1.98, 4.07, 40.05], [0.08, 0.1, 39.89], [-1.86, 2.01, 39.77], [0.07, 3.92, 39.82], [2.01, 2.01, 39.94], [1.85, 4.07, 39.67], [-1.84, 3.97, 37.99], [2.02, 3.86, 37.91], [-1.98, 4.06, 36.23], [0.08, 0.07, 36.04], [-1.83, 2.01, 36.04], [0.07, 3.92, 36.01], [2.0, 2.0, 36.01], [1.86, 4.06, 35.83], [-1.83, 3.87, 34.15], [2.01, 3.93, 34.07], [-1.75, 3.96, 32.42], [-3.72, 3.87, 32.04], [-1.85, 2.0, 32.03], [0.03, 3.86, 32.11], [-1.86, 5.75, 32.13], [2.11, 3.99, 31.88], [1.97, 3.85, 30.19]], "largest_force_eV_per_A": 0.015}, "notes_on_the_results": {"warnings": ["WO₃'s bare levels, and so the dipole, are those of its partly filled plane, and may be far from a real surface's. So may the line-up, where the crystals hardly bond.", "The film is thin, and has vacuum above it, so one under an electrode could keep more polarisation. Where the cell is wide enough, it may have lost its field by splitting into columns that are polarised in opposite directions, in a pattern that depends on the cell and can differ between the joined cell and the film alone. The comparison with measurements had nearly rigid films, and doesn't test a freed one.", "Once freed, the film has a gap of 2.34 eV alone, in r²SCAN+rVV10 on its k-mesh, which is far wider than its bulk's. So it has probably distorted into another form, and the bulk's conduction edge isn't its own."], "why_null": "Values of bare_electron_affinity_eV, conduction_offset_eV and alignment that aren't known to be sound are left out."}, "run_times": ["structure search with the learned potential PET-MAD and D3 (84 atoms): 275 s on 16 vCPUs (AMD EPYC).", "r²SCAN+rVV10 potentials and edges of a bulk crystal in our DFT code, 2 runs (6 to 8 atoms): 5 to 8 s each on 16 vCPUs (AMD EPYC, Intel Xeon).", "HSE06 band edges of a bulk crystal in our DFT code, 2 runs (6 to 8 atoms): 5 s each on 16 vCPUs (AMD EPYC).", "r²SCAN+rVV10 relaxation of a slab in our DFT code, 3 runs (36 to 84 atoms): 16 to 484 s each on 16 vCPUs (AMD EPYC, Intel Xeon).", "r²SCAN+rVV10 single point of a slab in our DFT code, 3 runs (36 to 84 atoms): 19 to 93 s each on 16 vCPUs (Intel Xeon).", "r²SCAN+rVV10 single point of a slab in our DFT code, 5 runs (36 to 84 atoms): 27 to 360 s each on 8 vCPUs (Intel Xeon).", "potentials and band edges of a bulk crystal in our DFT code, in r²SCAN+rVV10, 2 runs (6 to 8 atoms): 3 to 6 s each on 16 vCPUs (AMD EPYC).", "r²SCAN+rVV10 relaxation of a slab in our DFT code, by its own optimiser, 2 runs (48 to 84 atoms): 57 to 738 s each on 32 vCPUs (Intel Xeon).", "HSE06 band edges of CaHBr, at listed points and over the zone, in our DFT code (6 atoms): 8 s on 16 vCPUs (Intel Xeon).", "HSE06 band edges of WO₃, at listed points and over the zone, in our DFT code (8 atoms): 8 s on 16 vCPUs (AMD EPYC)."]}